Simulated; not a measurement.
{"step": "AlH2(N(CH3)3)* → AlH(N(CH3)3)* + H*", "face": "Al₃Ta(110)", "method": "r²SCAN+rVV10 single points in two plane-wave PAW programs, our DFT code and VASP 6.6.1 (at 600 eV, mostly on its GW or hard potentials, with real-space projectors and from a rough start in RPBE), on a saddle and the minima on its two sides, as rev-vdW-DF2 made them from a learned potential's path. They share the slab of 84 atoms, the k-mesh and the smearing. Both values are without spin, so that they can be compared. rev-vdW-DF2 found no moment at the saddle, though r²SCAN may have a lower, magnetic state. The minima needn't be the lowest states of the reactants and products, and a star marks what is adsorbed. This tests the programs, and says nothing of the functional's own error.", "bonded": {"before": "Al to 2 Al and 1 Ta; H to 1 Al (×2)", "top": "Al to 3 Al and 1 Ta; H to 1 Al (×2)", "after": "Al to 4 Al and 1 Ta; H to 1 Al; H to 2 Al"}, "top_above_the_minimum_before_it_eV": {"our DFT code": 0.505, "VASP": 0.51, "difference": "0.005 eV, 1.0% of their mean size"}, "top_above_the_minimum_after_it_eV": {"our DFT code": 0.02, "VASP": 0.02, "difference": "0.000 eV, of values near zero"}, "run_times": ["r²SCAN+rVV10 single point on a slab in our DFT code, with a search for lower electronic states, 3 runs (100 atoms): 155 to 227 s each on 16 vCPUs (AMD EPYC, Intel Xeon)."]}